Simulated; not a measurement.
{"property": "migration barrier, by several methods", "host": "KF", "host_structure": "rock-salt", "defect": "vacancy of F", "charge": 1, "unpaired_electrons": 0, "definition": "One hop of an atom of F into the fully charged vacancy, over the shortest distance between two sites of that element (in r²SCAN's perfect crystal, 3.76 Å), counted from the lower of its two ends. It had one elastic band, and no other path or form was sought, so it needn't be the barrier to long-range diffusion. That charge needn't be the stable one.", "in_every_method": "The structures are r²SCAN's, in fixed supercells on the host's r²SCAN lattice, and the other methods' values are at those. A method shares the doubts of those that it builds on. There is no zero-point, thermal or spin–orbit term, and the two functionals have no added dispersion term. The supercells have no spin polarisation. A charged cell has a uniform background, and no correction, which would nearly cancel in a barrier.", "check_against_measurements": "The measured barriers were in cubic halides, LiH, MgO and SrTiO₃, and all but one were under 1 eV, so they say little of other oxides, nitrides or higher charges, whose errors may be several times as large.", "methods": [{"method": "r²SCAN", "program": "dft", "how": "Plane-wave PAW DFT at 520 eV, in 216 sites. The structures were relaxed with Γ alone, and the value is from single points with one mean-value k-point.", "known_error": "It missed 18 measured barriers of vacancies in simple salts and oxides by 0.10 eV on average (at worst 0.34 too low).", "barrier_eV": 0.66, "energies_of_the_band's_images_as_relaxed_eV": [0.0, 0.12, 0.54, 0.66, 0.54, 0.12, 0.0]}, {"method": "HSE06", "program": "dft", "how": "r²SCAN's value, plus the change from r²SCAN to HSE06 in self-consistent single points, in 64 sites at 520 eV with one mean-value k-point.", "known_error": "It missed 18 measured barriers of vacancies in simple salts and oxides by 0.12 eV on average (at worst 0.38 too low).", "barrier_eV": 0.67}, {"method": "RPA+ on r²SCAN's orbitals", "program": "dft", "how": "r²SCAN's value, plus the change from r²SCAN to exact exchange with random-phase correlation and a local short-range correction, evaluated once on r²SCAN's orbitals. That is for the whole cell of 64 sites at 500 eV, without the cores' correlation, at the one k-point (½, ½, 0).", "known_error": "It missed 18 measured barriers of vacancies in simple salts and oxides by 0.09 eV on average (at worst 0.33 too low). Another k-point moved its change by up to 0.24 eV in a test with a small gap, and by 0.03 or less in four others.", "barrier_eV": 0.73, "each_run_with_its_scf": ["8.0 minutes on 32 vCPUs, with 14 GiB", "7.7 minutes on 32 vCPUs, with 14 GiB"]}, {"method": "RPA+ on HSE06's orbitals", "program": "dft", "how": "HSE06's value, plus the change from HSE06 to exact exchange with random-phase correlation and a local short-range correction, evaluated once on HSE06's orbitals. That is for the whole cell of 64 sites at 500 eV, without the cores' correlation, at the one k-point (½, ½, 0).", "known_error": "It missed 18 measured barriers of vacancies in simple salts and oxides by 0.09 eV on average (at worst 0.34 too low). Other k-points moved its change by up to 0.05 eV in five hops in Si and Ge.", "barrier_eV": 0.73, "each_run_with_its_scf": ["8.9 minutes on 32 vCPUs, with 16 GiB", "10.3 minutes on 32 vCPUs, with 16 GiB"]}, {"method": "CCSD(T) embedded in RPA+", "program": "dft", "how": "The value in RPA+ on HSE06's orbitals, plus the change when coupled cluster with singles, doubles and perturbative triples replaces it for 64 electrons on and around 1 F and 7 K, in the same cell and at the same k-point. It keeps about 8 to 11 virtual natural orbitals for each occupied one, with an MP2 correction for more. The rest of the crystal stays in RPA+.", "known_error": "It missed 18 measured barriers of vacancies in simple salts and oxides by 0.09 eV on average (at worst 0.34 too low). A larger region or more virtual orbitals moved it by up to 0.03 eV in five simple closed-shell hops.", "barrier_eV": 0.73, "each_run_with_its_scf_and_rpa": ["41.5 minutes on 32 vCPUs, with 35 GiB", "37.6 minutes on 32 vCPUs, with 36 GiB"]}], "warnings_in_those_runs": {"correlation_precision": "With these settings, the correlated method runs partly below double precision."}, "structures": {"about": "r²SCAN's places in the smaller cell, in Å, of the atoms near the change, at the minimum and then at the saddle, where like atoms are paired by nearness. A star marks CCSD(T)'s region.", "unit_cell_ang": [[5.32, 0.0, 0.0], [0.0, 5.32, 0.0], [0.0, 0.0, 5.32]], "supercell_ang": [[10.64, 0.0, 0.0], [0.0, 10.64, 0.0], [0.0, 0.0, 10.64]], "atoms": ["F* 0.00 0.00 0.00 → 1.28 -0.31 1.28", "K* 2.61 0.00 -0.22 → 2.94 -0.01 -0.38", "K* -0.22 0.00 2.61 → -0.38 -0.01 2.94", "K* -0.06 2.67 -0.06 → 0.04 2.73 0.04", "K* -0.06 -2.67 -0.06 → 0.09 -2.65 0.09", "K* -2.71 0.00 -0.08 → -2.74 0.00 -0.02", "K* -0.08 0.00 -2.71 → -0.02 0.00 -2.74", "K* 2.61 -2.83 2.61 → 2.46 -2.65 2.46", "F 2.61 -2.61 0.00 → 2.74 -2.70 -0.18", "F 0.00 -2.61 2.61 → -0.18 -2.70 2.74"]}, "run_times": ["r²SCAN relaxation of the crystal, in the DFT code (8 atoms): 11 s on 16 vCPUs (AMD EPYC).", "r²SCAN relaxation, in the DFT code, 4 runs (63 to 215 atoms): 13 to 55 s each on 16 vCPUs (AMD EPYC).", "r²SCAN elastic band, in the DFT code, 2 runs (63 to 215 atoms): 30 to 111 s each on 32 vCPUs (AMD EPYC).", "r²SCAN single point, in the DFT code, 4 runs (63 to 215 atoms): 7 to 62 s each on 16 vCPUs (AMD EPYC).", "HSE06 single point, in the DFT code, 2 runs (63 atoms): 30 to 32 s each on 16 vCPUs (AMD EPYC).", "RPA+ single point on r²SCAN's orbitals, in the DFT code, 2 runs (63 atoms): 462 to 479 s each on 32 vCPUs (AMD EPYC).", "RPA+ single point on HSE06's orbitals, in the DFT code, 2 runs (63 atoms): 534 to 619 s each on 32 vCPUs (AMD EPYC).", "CCSD(T) within RPA+ single point on HSE06's orbitals, in the DFT code, 2 runs (63 atoms): 2,261 to 2,495 s each on 32 vCPUs (AMD EPYC)."]}